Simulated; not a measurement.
{"formula": "Ti2VAl", "space_group": "Cmcm", "property": "magnetic ground state among collinear orders", "method": {"name": "r²SCAN", "program": "dft", "known_error": "On metals of V to Ni other than oxides and halides in our tests, it told rightly whether a magnet has a net moment or is an antiferromagnet in 82 of 96, made strong magnets' net moments 14% too large on average, and gave moments to 13 of 22 that have no magnetic order. Its competing phases and elements may have used any of our builds. Put on one zero, their energies agreed within 0.13 meV per atom in nine of ten, but about one magnetic run in fifty ended in another state."}, "notes": ["The moments are spins alone, and a site's is that within a sphere whose radius is about 0.4 of its atom's shortest bond.", "Moments that are too large can reverse the polarisation's sign, as they do in iron.", "In our tests r²SCAN made most magnetic metals' net moments too large, a few by over half. A weak moment can be several times too large, and even a large one may not be real."], "caution": "Some of these results are doubtful; see the notes after them.", "structure": {"cell": {"a": 6.139, "b": 9.247, "c": 4.529}, "sites": [["Ti", "8g", 0.2454, 0.1064, 0.25], ["V", "4c", 0, 0.3633, 0.25], ["Al", "4c", 0, 0.8469, 0.25]], "relaxed_in": "r²SCAN", "starting_structure": "a guess, made by putting other elements into another crystal's structure, and relaxing or resizing it with learned potentials"}, "values": {"magnetic_order": "ferromagnetic", "kind_of_order_is_decided_in_this_method": true, "net_moment_μB_per_formula_unit": 1.88, "magnetisation_T": 0.34, "site_moments_μB": {"Ti": -0.16, "V": 1.94, "Al": -0.03}, "spin_polarisation_at_fermi_level_percent": -59, "list_of_orders": [{"order": "parallel spins", "energy_meV_per_magnetic_atom": 0}, {"order": "spins opposed in all of the V–V pairs at 3.39 Å and none at 4.35 Å", "energy_meV_per_magnetic_atom": 70}, {"order": "spins opposed in all of the V–V pairs at 3.39 Å and half at 4.35 Å", "energy_meV_per_magnetic_atom": 76}, {"order": "spins opposed in none of the V–V pairs at 3.39 Å and half at 4.35 Å", "energy_meV_per_magnetic_atom": 106}]}, "ground_state": {"method": "r²SCAN", "program": "dft", "energy_above_hull_meV_per_atom": 3}, "notes_on_the_results": {"notes": ["By their coarse meshes of k-points, the list's energies can be several meV off.", "The polarisation is averaged over about 0.1 eV, and is negative since it favours the minority spin.", "This is the lowest state found from 11 collinear starts. The list's distances and energies, per V, are from rougher runs with fewer k-points, on the structure relaxed from parallel spins. With the two compared states relaxed and with the full k-points, the best other state lies 47 meV per V higher. The list leaves out further states, from +107 up.", "The best other state, which lay at +70 meV per V in the rougher runs, has relaxed into a structure that differs from the ground state's by a strain of up to 2.1% and shifts of up to 0.08 Å. A start with parallel spins that is relaxed from there reaches no clearly lower form."]}}